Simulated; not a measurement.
{"reaction": "Hf(MeCp)2(CH3)2 + Si(NH2)4 → Hf(NHSi(NH2)3)(MeCp)2(CH3) + CH4", "site": "Si(NH2)4 stands for an amino group. The surface is silicon nitride.", "what": "Exchange. It breaks Hf–C and H–N, and makes Hf–N and H–C.", "abbreviations": {"MeCp": "methylcyclopentadienyl, C6H7"}, "about": "In area-selective deposition, unwanted growth often starts at a few sites or flaws of the surface that should stay bare. This is one first reaction at such a site, of a precursor, a fragment of one, an inhibitor, a co-reactant or a by-product. The second reactant is a small molecule that stands for one site of a surface, and its other groups only cap the bonds that would go on into the solid. It's free in the gas, so it lacks the solid's stiffness, crowding and neighbouring sites, and a cap that bends round and binds can set a value or a trend. Each molecule is taken as a monomer, though some dimerise, as many of Al's do. The entropies and rates are those of two free molecules, so they don't give a chance of sticking to a surface. The reaction was listed by rule, so the same pair may react faster in another way, and its molecules may never have been made. A complex may be held by a cap, and needn't be the lowest. Formulas show which atoms were joined at the start, and no multiple bonds.", "method": {"program": "PySCF 2.15.1, in Gaussian basis sets with density fitting. Elements beyond Kr have scalar-relativistic core potentials, and lighter ones no relativity.", "search": "The learned potential OrbMol-v2 searched each molecule's shapes, conformers and spins. It sought the path from random guesses with the bonds half made, and by drawing the free molecules together, and followed each saddle down on both sides. Isomers of one complex are taken to interconvert freely.", "structures": "The lowest few forms of each molecule and the lowest path's saddles were relaxed in ωB97X-D3(BJ), in def2-TZVP with def2-SVP on C and H. So were that path's intermediates, and the reactants' complex and the deepest one where the potential binds them by over 34 kJ/mol, in one whole spin. That functional also gave the harmonic vibrations (by finite differences), the dipoles, the Mayer bond orders and the Hirshfeld charges, whose free atoms are spherical, spin-restricted Hartree–Fock ones.", "energies": "Single points on those structures in def2-TZVPD, with no counterpoise correction. ωB97M-V is the main method, and each molecule has the spin that is lowest in it. Open shells are unrestricted, and so is a singlet saddle, pair's complex or molecule with a partly filled d shell, where ωB97X-D3(BJ) finds that lower. Those states were tested for stability only in that functional, from which the others start. The d⁰ molecules of Cr, Ru and Os were tested too, unless a doubt says otherwise, but are taken as open shells only where all four functionals prefer that by 8 kJ/mol or more, since exact exchange favours it. Other singlet molecules are restricted and untested. r²SCAN has no exact exchange, and usually puts barriers too low. Spin–orbit coupling is left out, but for the levels of free O, OH and halogen atoms, which are from separate first-order PBE0 runs in our DFT code.", "thermal_terms": "Ideal gases at 1 bar, of rigid rotors with unscaled harmonic vibrations, each in one conformer. The entropy of modes under about 100 cm⁻¹ is damped by Grimme's formula. All the methods share these terms.", "rates": "Transition-state theory from the free reactants over each saddle, with Eckart's tunnelling. That is in series with their meeting, as hard spheres 5 Å across, and with the products' parting, by detailed balance with such a meeting (or for a single product, with its falling apart at kT/h). They're forward rates, in the limit of high pressure, with any complex in a steady state. An error of 10 kJ/mol changes one eightfold at 300 °C. The shared entropies' error can be tenfold too, and isn't in the spread."}, "known_errors": ["Against measurements on small molecules, ωB97M-V missed three of our five marks. Its reaction enthalpies are off by 7 kJ/mol on average (8%) in 27 cases with no transition metal, which passed, and by 20 (24%) in 14 with one, which missed. Its 16 rates of abstraction are off threefold on average, which passed. Its 12 other rates are off twentyfold, and their changes between like cases by 106%, which missed. The worst are its only two of transition metals: Ti(NMe2)4 with NH3 is ten million times too slow, for no known reason, and Fe(CO)4 with H2, which changes spin, 20,000 times too fast. Its 20 activation energies are off by 7 kJ/mol (42%), which missed. In that order CCSD(T), which lacks that Ti case, is off by 6%, 16%, elevenfold, eightfold and 21%. Four more cases have no calculated rate. Nearly all the rates are of silanes and germanes, and none is of Mo, W, Ru, Rh or Ir, nor of an exchange between centres, a silylation, an addition to an oxo or a transfer of O.", "In 47 random cases with a rate, most of them small, a separate search from other random starts gave one over ten times higher in 1 (2%), by 300,000 times, and over ten times lower in 2.", "DFT refines only the potential's lowest saddle for a stage, unless that fails. ", "No site's model was checked against a measurement on a surface. So a small difference between two sites may be chance."], "molecules": {"Hf(MeCp)2(CH3)2": {"spin": "singlet", "reacting_bonds": ["Hf–C 2.26 Å, order 1.08"], "charges_e": ["Hf +0.53"], "dipole_D": 1.94, "symmetry_number": 2}, "Si(NH2)4": {"spin": "singlet", "reacting_bonds": ["H–N 1.01 Å, order 0.95"], "dipole_D": 0.01, "symmetry_number": 4}, "Hf(NHSi(NH2)3)(MeCp)2(CH3)": {"spin": "singlet", "reacting_bonds": ["Hf–N 2.07 Å, order 1.06"], "charges_e": ["Hf +0.55"], "dipole_D": 1.43, "symmetry_number": 1}, "CH4": {"spin": "singlet", "reacting_bonds": ["H–C 1.10 Å, order 1.00"], "dipole_D": 0.0, "symmetry_number": 12}}, "reaction_enthalpy_at_298_K_kJ_mol": {"ωB97M-V": -113.8, "PW6B95-D3(BJ)": -120.1, "PBE0-D3(BJ)": -114.3, "r²SCAN-D4": -115.8, "range": "6.3 kJ/mol, 5% of their mean size", "signs": "agree"}, "of_which_zero_point_kJ_mol": -0.6, "reaction_entropy_at_298_K_J_mol_K": -34.8, "ωB97M-V_reaction_free_energy_at_1_bar_kJ_mol": {"100 °C": -99.9, "200 °C": -94.8, "300 °C": -89.4, "400 °C": -83.8}, "paths": [{"whole_spin": "singlet", "tries": 224, "path": "The lowest found. A lower one may exist.", "stages": [{"saddle_between": "the reactants' complex and the products' complex, by descents on the potential, whose saddle is like this one", "imaginary_mode_cm-1": "1370i", "enthalpy_over_the_free_reactants_at_298_K_kJ_mol": {"ωB97M-V": 63.2, "PW6B95-D3(BJ)": 52.9, "PBE0-D3(BJ)": 52.4, "r²SCAN-D4": 53.6, "range": "10.8 kJ/mol, 19% of their mean size", "signs": "agree"}, "of_which_zero_point_kJ_mol": 2.0, "entropy_at_298_K_J_mol_K": -206.6, "parting": ["Hf–C 2.64 Å, order 0.59", "H–N 1.27 Å, order 0.31"], "forming": ["Hf–N 2.30 Å, order 0.59", "H–C 1.42 Å, order 0.44"], "other_bonds_between_the_two": ["Hf–H 2.15 Å, order 0.21"], "charge_on_the_first_reactants_atoms_e": 0.04, "structure_Å": "Hf 0.00 0.00 0.00; C -1.36 -2.17 0.68; H -2.22 -1.68 0.20; H -1.29 -3.18 0.24; H -1.59 -2.28 1.75; C 2.15 0.84 -0.06; H 2.80 0.26 -0.73; H 2.21 1.89 -0.39; H 2.61 0.78 0.94; C -3.05 2.04 -0.04; H -2.79 2.43 -1.03; H -3.74 1.20 -0.16; H -3.59 2.84 0.50; C -1.84 1.63 0.75; C -1.78 0.58 1.70; H -2.59 -0.12 1.90; C -0.52 0.62 2.36; H -0.19 -0.09 3.12; C 0.20 1.71 1.83; H 1.21 2.01 2.11; C -0.58 2.31 0.81; H -0.29 3.16 0.20; C 1.77 -1.85 -2.55; H 2.69 -1.46 -2.10; H 1.56 -2.85 -2.12; H 1.96 -1.99 -3.63; C 0.61 -0.92 -2.33; C -0.73 -1.29 -2.07; H -1.09 -2.31 -1.95; C -1.52 -0.12 -1.96; H -2.59 -0.09 -1.78; C -0.66 0.99 -2.19; H -0.96 2.04 -2.21; C 0.64 0.50 -2.41; H 1.52 1.10 -2.61; N 2.84 -0.71 3.18; H 2.29 0.01 3.63; H 3.69 -0.32 2.80; Si 2.05 -1.98 2.33; N 0.78 -2.40 3.41; H 0.06 -3.04 3.11; H 1.02 -2.57 4.38; N 1.28 -1.74 0.80; H 0.06 -2.03 0.69; H 1.91 -1.97 0.05; N 3.35 -3.06 1.99; H 3.20 -3.87 1.40; H 4.01 -3.28 2.72"}]}], "rates": {"°C": [100, 200, 300, 400], "log10_rate_constant_cm3_per_molecule_and_s": {"ωB97M-V": [-25.5, -23.8, -22.6, -21.8], "PW6B95-D3(BJ)": [-24.1, -22.7, -21.7, -21.0], "PBE0-D3(BJ)": [-24.0, -22.6, -21.6, -20.9], "r²SCAN-D4": [-24.2, -22.8, -21.8, -21.0], "range": [1.5, 1.2, 1.0, 0.9]}, "ωB97M-V_log10_chance_per_collision": [-15.9, -14.3, -13.1, -12.3], "ωB97M-V_limited_at_300_°C_by": "a saddle", "ωB97M-V_tunnelling_factor_at_the_highest_saddle": [4.2, 2.3, 1.7, 1.5]}, "run_times": ["search over shapes, conformers and spins, with the learned potential OrbMol-v2, 2 runs (35 to 43 atoms): 327 to 683 s each on 16 vCPUs (AMD EPYC).", "ωB97X-D3(BJ) relaxations and vibrations, and single points in four functionals, in PySCF (35 atoms): 4,568 s on 16 vCPUs (AMD EPYC).", "search over shapes, conformers and spins, with the learned potential OrbMol-v2, 2 runs (5 to 13 atoms): 9 to 44 s each on 4 vCPUs (AMD EPYC, Intel Xeon).", "ωB97X-D3(BJ) relaxations and vibrations, and single points in four functionals, in PySCF (13 atoms): 249 s on 8 vCPUs (AMD EPYC).", "ωB97X-D3(BJ) relaxations and vibrations, and single points in four functionals, in PySCF (43 atoms): 11,080 s on 32 vCPUs (AMD EPYC).", "ωB97X-D3(BJ) relaxations and vibrations, and single points in four functionals, in PySCF (5 atoms): 15 s on 4 vCPUs (AMD EPYC).", "search for a reaction's path, with the learned potential OrbMol-v2 (48 atoms): 4,967 s on 16 vCPUs (AMD EPYC).", "ωB97X-D3(BJ) saddle search and vibrations, and single points in four functionals, in PySCF (48 atoms): 16,096 s on 32 vCPUs (AMD EPYC).", "search for a reaction's path, with the learned potential OrbMol-v2 (48 atoms): 1,877 s on 32 vCPUs (AMD EPYC)."]}